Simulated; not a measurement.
{"reaction": "SiH2I2 + AlCl3 → SiHClI2 + AlHCl2", "what": "Exchange of ligands in the gas: H on Si changes places with Cl on the Al of AlCl3.", "about": "One reaction of two uncharged molecules in the gas. The first is a precursor for atomic layer or chemical vapour deposition, a fragment of one or the product of its earlier exchanges, and the other a co-reactant, etchant, by-product or radical that it may meet. Such reactions run where doses overlap, and are only analogues of those on a surface. The reaction was listed by rule, so the same pair may react faster in another way, and its molecules may never have been made. Each is taken as a monomer, though some, such as BH3 and many of Al's, dimerise. Formulas show which atoms are joined, and no multiple bonds.", "method": {"program": "PySCF 2.15.1, in Gaussian basis sets with density fitting. Elements beyond Kr have scalar-relativistic core potentials, and lighter ones no relativity.", "search": "The learned potential OrbMol-v2 searched each molecule's shapes, conformers and spins. It sought the path from random guesses with the bonds half made, and by drawing the free molecules together, and followed each saddle down on both sides. Isomers of one complex are taken to interconvert freely.", "structures": "The lowest few forms of each molecule and the lowest path's saddles were relaxed in ωB97X-D3(BJ), in def2-TZVP with def2-SVP on C and H. So were that path's intermediates, and the reactants' complex and the deepest one where the potential binds them by over 34 kJ/mol, in one whole spin. That functional also gave the harmonic vibrations (by finite differences), the dipoles, the Mayer bond orders and the Hirshfeld charges, whose free atoms are spherical, spin-restricted Hartree–Fock ones.", "energies": "Single points on those structures in def2-TZVPD, with no counterpoise correction. ωB97M-V is the main method, and each molecule has the spin that is lowest in it. Open shells are unrestricted, and so is a singlet saddle, pair's complex or molecule with a partly filled d shell, where ωB97X-D3(BJ) finds that lower. Those states were tested for stability only in that functional, from which the others start. The d⁰ molecules of Cr, Ru and Os were tested too, unless a doubt says otherwise, but are taken as open shells only where all four functionals prefer that by 8 kJ/mol or more, since exact exchange favours it. Other singlet molecules are restricted and untested. r²SCAN has no exact exchange, and usually puts barriers too low. Spin–orbit coupling is left out, but for the levels of free O, OH and halogen atoms, which are from separate first-order PBE0 runs in our DFT code.", "CCSD(T)": "On restricted Hartree–Fock orbitals with a frozen core, in def2-TZVPP, plus MP2's change on going to def2-QZVPP. It isn't extrapolated to a complete basis. Transition metals' outer s and p shells, and the d shells of Ga to Br and In to I, are correlated in these valence bases with no counterpoise correction, which overbinds their saddles and complexes (by up to 26 kJ/mol, or 39%, in a few tests in MP2).", "thermal_terms": "Ideal gases at 1 bar, of rigid rotors with unscaled harmonic vibrations, each in one conformer. The entropy of modes under about 100 cm⁻¹ is damped by Grimme's formula. All the methods share these terms.", "rates": "Transition-state theory from the free reactants over each saddle, with Eckart's tunnelling. That is in series with their meeting, as hard spheres 5 Å across, and with the products' parting, by detailed balance with such a meeting (or for a single product, with its falling apart at kT/h). They're forward rates, in the limit of high pressure, with any complex in a steady state. An error of 10 kJ/mol changes one eightfold at 300 °C. The shared entropies' error can be tenfold too, and isn't in the spread."}, "known_errors": ["Against measurements on small molecules, ωB97M-V missed three of our five marks. Its reaction enthalpies are off by 7 kJ/mol on average (8%) in 27 cases with no transition metal, which passed, and by 20 (24%) in 14 with one, which missed. Its 16 rates of abstraction are off threefold on average, which passed. Its 12 other rates are off twentyfold, and their changes between like cases by 106%, which missed. The worst are its only two of transition metals: Ti(NMe2)4 with NH3 is ten million times too slow, for no known reason, and Fe(CO)4 with H2, which changes spin, 20,000 times too fast. Its 20 activation energies are off by 7 kJ/mol (42%), which missed. In that order CCSD(T), which lacks that Ti case, is off by 6%, 16%, elevenfold, eightfold and 21%. Four more cases have no calculated rate. Nearly all the rates are of silanes and germanes, and none is of Mo, W, Ru, Rh or Ir, nor of an exchange between centres, a silylation, an addition to an oxo or a transfer of O.", "In 47 random cases with a rate, most of them small, a separate search from other random starts gave one over ten times higher in 1 (2%), by 300,000 times, and over ten times lower in 2.", "DFT refines only the potential's lowest saddle for a stage, unless that fails. "], "molecules": {"SiH2I2": {"spin": "singlet", "reacting_bonds": ["Si–H 1.48 Å, order 0.94"], "charges_e": ["Si +0.24"], "dipole_D": 0.84, "symmetry_number": 2}, "AlCl3": {"spin": "singlet", "reacting_bonds": ["Al–Cl 2.07 Å, order 1.27"], "charges_e": ["Al +0.54"], "dipole_D": 0.0, "symmetry_number": 6}, "SiHClI2": {"spin": "singlet", "reacting_bonds": ["Si–Cl 2.03 Å, order 1.21"], "charges_e": ["Si +0.25"], "dipole_D": 0.63, "symmetry_number": 1}, "AlHCl2": {"spin": "singlet", "reacting_bonds": ["Al–H 1.56 Å, order 0.96"], "charges_e": ["Al +0.54"], "dipole_D": 1.08, "symmetry_number": 2}}, "reaction_enthalpy_at_298_K_kJ_mol": {"ωB97M-V": 55.7, "PW6B95-D3(BJ)": 55.8, "PBE0-D3(BJ)": 56.0, "r²SCAN-D4": 59.7, "CCSD(T)": 60.1, "range": "4.4 kJ/mol, 8% of their mean size", "signs": "agree"}, "of_which_zero_point_kJ_mol": -3.3, "reaction_entropy_at_298_K_J_mol_K": 11.6, "ωB97M-V_reaction_free_energy_at_1_bar_kJ_mol": {"100 °C": 51.3, "200 °C": 50.2, "300 °C": 49.0, "400 °C": 47.8}, "paths": [{"whole_spin": "singlet", "tries": 240, "path": "The lowest found. A lower one may exist.", "stages": [{"saddle_between": "the reactants' complex and the products' complex, by descents in DFT", "imaginary_mode_cm-1": "122i", "enthalpy_over_the_free_reactants_at_298_K_kJ_mol": {"ωB97M-V": 63.5, "PW6B95-D3(BJ)": 51.0, "PBE0-D3(BJ)": 48.2, "r²SCAN-D4": 56.8, "CCSD(T)": 67.3, "range": "19.1 kJ/mol, 33% of their mean size", "signs": "agree"}, "of_which_zero_point_kJ_mol": 2.6, "entropy_at_298_K_J_mol_K": -177.7, "parting": ["Si–H 1.91 Å, order 0.29", "Al–Cl 2.30 Å, order 0.59"], "forming": ["Si–Cl 2.19 Å, order 0.81", "Al–H 1.61 Å, order 0.62"], "other_bonds_between_the_two": ["Si–Al 2.94 Å, order 0.13"], "charge_on_the_first_reactants_atoms_e": 0.01, "structure_Å": "I 0.00 0.00 0.00; Si -0.92 -1.15 1.90; H 0.93 -1.49 2.24; H -2.35 -0.80 1.80; I -1.02 -3.55 2.03; Al 1.45 -0.84 3.62; Cl -0.72 -0.11 3.82; Cl 1.80 -2.24 5.13; Cl 2.68 0.82 3.37"}], "lowest_complexes_found": [{"what": "the reactants' complex", "enthalpy_over_the_free_reactants_at_298_K_kJ_mol": {"ωB97M-V": -44.6, "PW6B95-D3(BJ)": -50.3, "PBE0-D3(BJ)": -50.4, "r²SCAN-D4": -42.4, "range": "8.0 kJ/mol, 17% of their mean size", "signs": "agree"}, "entropy_at_298_K_J_mol_K": -152.1, "parting": ["Si–H 1.47 Å, order 0.94", "Al–Cl 2.11 Å, order 1.12"], "forming": ["Si–Cl 3.40 Å, order 0.06", "Al–H 3.37 Å, order 0.00"], "other_bonds_between_the_two": ["I–Al 2.72 Å, order 0.50"], "charge_on_the_first_reactants_atoms_e": 0.29}]}], "rates": {"°C": [100, 200, 300, 400], "log10_rate_constant_cm3_per_molecule_and_s": {"ωB97M-V": [-24.7, -22.8, -21.5, -20.6], "PW6B95-D3(BJ)": [-23.0, -21.4, -20.4, -19.7], "PBE0-D3(BJ)": [-22.6, -21.1, -20.1, -19.4], "r²SCAN-D4": [-23.8, -22.1, -20.9, -20.1], "CCSD(T)": [-25.3, -23.2, -21.9, -20.9], "range": [2.7, 2.1, 1.8, 1.5]}, "ωB97M-V_log10_chance_per_collision": [-15.1, -13.2, -12.0, -11.1], "ωB97M-V_limited_at_300_°C_by": "a saddle", "ωB97M-V_tunnelling_factor_at_the_highest_saddle": [1.0, 1.0, 1.0, 1.0]}, "run_times": ["search over shapes, conformers and spins, with the learned potential OrbMol-v2, 4 runs (4 to 5 atoms): 13 to 21 s each on 4 vCPUs (AMD EPYC).", "ωB97X-D3(BJ) relaxations and vibrations, and single points in four functionals, in PySCF, 3 runs (4 to 5 atoms): 53 to 118 s each on 4 vCPUs (AMD EPYC).", "ωB97X-D3(BJ) relaxations and vibrations, and single points in four functionals, in PySCF (5 atoms): 156 s on 8 vCPUs (Intel Xeon).", "search for a reaction's path, with the learned potential OrbMol-v2, 2 runs (9 atoms): 164 to 459 s each on 16 vCPUs (AMD EPYC, Intel Xeon).", "ωB97X-D3(BJ) saddle search and vibrations, and single points in four functionals, in PySCF (9 atoms): 2,795 s on 8 vCPUs (AMD EPYC).", "ωB97X-D3(BJ) relaxation of a complex, its vibrations, and single points in four functionals, in PySCF (9 atoms): 830 s on 8 vCPUs (Intel Xeon).", "CCSD(T) in a triple-zeta basis, and MP2 in that and a quadruple-zeta one, in PySCF (9 atoms): 2,197 s on 16 vCPUs (AMD EPYC).", "CCSD(T) in a triple-zeta basis, and MP2 in that and a quadruple-zeta one, in PySCF, 2 runs (5 atoms): 122 to 281 s each on 8 vCPUs (AMD EPYC).", "CCSD(T) in a triple-zeta basis, and MP2 in that and a quadruple-zeta one, in PySCF, 2 runs (4 atoms): 31 to 81 s each on 4 vCPUs (AMD EPYC)."]}